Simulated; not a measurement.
{"formula": "Ba3LaLuS6", "space_group": "R-3c", "property": "effective masses", "method": {"name": "r²SCAN+rVV10 without spin–orbit coupling or phonons, as the bare bands' conductivity masses, averaged over each edge's carriers at 300 K", "program": "The DFT code and BoltzTraP2 26.3.1", "known_error": "In our tests against HSE06 with spin–orbit coupling, r²SCAN's mean masses were 8% off for the electrons of 12 semiconductors and 13% off for the holes of nine, which were mostly too light."}, "notes": ["A carrier's mass is the harmonic mean over directions.", "The distance to the next band is the least at one k-point, among the states within 0.1 eV of the edge.", "Spin–orbit coupling splits a degenerate valence top, and can make the holes' density-of-states mass lighter.", "Coordinates of k are in the reciprocal axes of the conventional cell.", "The remaining notes are on the crystal's structure and ground state.", "The gap in r²SCAN+rVV10 is typically 20 to 30% too narrow, by our tests."], "values": {"electron_mass_mₑ": 1.2, "electron_masses_by_direction_mₑ": {"in the ab plane": 4.7, "along c": 0.49}, "electron_density_of_states_mass_mₑ": 5.2, "effective_density_of_conduction_states_at_300_K_per_cm3": 3e+20, "conduction_bottom_at": "near k = (0.33, 0.33, 0)", "distance_to_the_next_conduction_band_eV": 0.23, "hole_mass_mₑ": 2.7, "hole_masses_by_direction_mₑ": {"in the ab plane": 2.4, "along c": 3.4}, "hole_density_of_states_mass_mₑ": 4.8, "effective_density_of_valence_states_at_300_K_per_cm3": 2.6e+20, "valence_top_at": "Γ", "distance_to_the_next_valence_band_eV": 0.0}, "structure": {"cell": {"a": 12.167, "c": 14.348}, "sites": [["Ba", "18e", 0.3753, 0, 0.25], ["La", "6a", 0, 0, 0.25], ["Lu", "6b", 0, 0, 0], ["S", "36f", 0.0243, 0.185, 0.3874]], "relaxed_in": "r²SCAN+rVV10", "starting_structure": "a guess, made by putting other elements into another crystal's structure, and relaxing or resizing it with learned potentials"}, "ground_state": {"method": "r²SCAN+rVV10", "program": "dft", "energy_above_hull_meV_per_atom": 0, "magnetic_order": "none"}, "notes_on_the_results": {"notes": ["Two bands meet at the valence top, to within 5 meV."]}, "run_times": {"this_property": ["r²SCAN+rVV10 single point with band energies, 6 runs (22 atoms, 3×3×3 k-mesh): from 16 s (bands at 16 k-points) to 1.8 min (bands at 320 k-points) on 16 vCPUs (Intel Xeon), summing to 6.6 min.", "r²SCAN+rVV10 single point with band energies (22 atoms, 3×3×3 k-mesh, bands at 1 k-point): 26 s on 4 vCPUs (Intel Xeon).", "BoltzTraP2, band interpolation and Boltzmann transport (22 atoms, 10 bands, 589 irreducible k-points): 8 s on 4 vCPUs (Intel Xeon).", "Together these used 1.8 vCPU-hours."]}}